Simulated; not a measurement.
{"series": "Adsorption of compounds of Al on α-cristobalite SiO₂(101) with 4.9 Si–H per nm²", "what_changes": "the ligands", "about": "These values are gathered from the members' own records, and the series may have further members that aren't given here. A pair of members is compared in the methods that have both. The methods disagree on it if two put it in opposite orders, each by more than any stated margin, and it's otherwise too close to tell if one is within that margin. Signs are counted likewise. A percentage is null where the mean size is within the margin. Agreement between methods doesn't show that they're right.", "quantities": [{"quantity": "adsorption energy, in eV", "methods_and_checks": ["Plane-wave PAW DFT, with one adsorbate in a periodic slab's cell. A learned potential proposed the poses, r²SCAN+rVV10 relaxed the best, and the other functionals took its lowest structure, which they relaxed again on metals and left as it was elsewhere, so another form may be lower in them. Each value is for the lowest structure found in which the adsorbate stays whole, counted from the clean slab and the free adsorbate, and is negative for binding. A member that reacted in every start, or in effect in its lowest structure, is missing. Reactions weren't searched for and no barrier was calculated, so a member with no remark on a lower product may be only metastable too. Members can also differ in their cell, as each one's coverage shows, and unlike surfaces in their slab's thickness and in how fully they're ended."], "members": [{"member": "AlCl3", "note": "0.6 per nm²; Al bonded to the surface's O at 1.98 Å; counted from the monomer, though its vapour can be largely dimers; its class is unchecked against measurements", "r²SCAN+rVV10": -0.96, "rev-vdW-DF2": -0.82, "RPBE-D3": -0.79, "HSE06-D3": -1.07, "ωB97M-V": -1.03}, {"member": "AlMe2Cl", "note": "0.6 per nm²; Al bonded to the surface's O at 2.12 Å; counted from the monomer, though its vapour can be largely dimers; its class is unchecked against measurements", "r²SCAN+rVV10": -0.69, "rev-vdW-DF2": -0.57, "RPBE-D3": -0.54, "HSE06-D3": -0.77, "ωB97M-V": -0.75}, {"member": "AlMe3", "note": "0.6 per nm²; Al bonded to the surface's O at 2.20 Å; counted from the monomer, though its vapour can be largely dimers; its class is unchecked against measurements", "r²SCAN+rVV10": -0.58, "rev-vdW-DF2": -0.47, "RPBE-D3": -0.44, "HSE06-D3": -0.64, "ωB97M-V": -0.63}], "agreement": {"margin": 0.05, "all methods": {"on_each_member's_sign": {"agree": 3, "disagree": 0}, "on_each_pair's_order": {"agree": 3, "disagree": 0}}, "rev-vdW-DF2 against r²SCAN+rVV10": {"on_each_member's_sign": {"agree": 3, "disagree": 0}, "on_each_pair's_order": {"agree": 3, "disagree": 0}, "mean_difference": 0.123, "mean_absolute_difference_as_percent_of_the_mean_size": 16.6, "mean_absolute_difference_in_changes_between_members_as_percent_of_their_mean_size": 7.9}, "RPBE-D3 against r²SCAN+rVV10": {"on_each_member's_sign": {"agree": 3, "disagree": 0}, "on_each_pair's_order": {"agree": 3, "disagree": 0}, "mean_difference": 0.153, "mean_absolute_difference_as_percent_of_the_mean_size": 20.6, "mean_absolute_difference_in_changes_between_members_as_percent_of_their_mean_size": 7.9}, "HSE06-D3 against r²SCAN+rVV10": {"on_each_member's_sign": {"agree": 3, "disagree": 0}, "on_each_pair's_order": {"agree": 3, "disagree": 0}, "mean_difference": -0.0833, "mean_absolute_difference_as_percent_of_the_mean_size": 11.2, "mean_absolute_difference_in_changes_between_members_as_percent_of_their_mean_size": 13.2}, "ωB97M-V against r²SCAN+rVV10": {"on_each_member's_sign": {"agree": 3, "disagree": 0}, "on_each_pair's_order": {"agree": 3, "disagree": 0}, "mean_difference": -0.06, "mean_absolute_difference_as_percent_of_the_mean_size": 8.1, "mean_absolute_difference_in_changes_between_members_as_percent_of_their_mean_size": 5.3}}}]}